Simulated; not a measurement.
{"series": "The size of Tc on a site of Si in crystals with a gap, at the charge -1", "what_changes": "the host", "about": "These values are gathered from the members' own records, and the series may have further members that aren't given here. A pair of members is compared in the methods that have both. The methods disagree on it if two put it in opposite orders, each by more than any stated margin, and it's otherwise too close to tell if one is within that margin. Signs are counted likewise. A percentage is null where the mean size is within the margin. Agreement between methods doesn't show that they're right.", "quantities": [{"quantity": "the relaxation volume with the Fermi level tied to the valence band's edge, in Å³", "methods_and_checks": ["Plane-wave PAW DFT, from supercells' stresses, with each method on its own lattice. Against measurements, and as a share of their mean size, HSE06 missed the volumes of 12 dopants in Si, Ge, GaAs and diamond by 20% on average, the pressure shifts of 16 levels in Si, Ge, GaAs and InP by 19%, and the traceless dipoles of 6 defects in Si and diamond by 26%, with every clear sign right. Most of those levels' shifts are largely the band's own. No other host was checked, and so no oxide or nitride."], "members": [{"member": "4H-SiC", "HSE06": 6.8, "DD-r²SCAN": 7.0, "r²SCAN": 6.8}, {"member": "SiGe ordered as zinc blende", "HSE06": 1.9, "DD-r²SCAN": 2.0, "r²SCAN": 1.7}, {"member": "silicon", "HSE06": -0.4, "DD-r²SCAN": -0.4, "r²SCAN": -0.6}, {"member": "α-quartz", "note": "This volume may depend on the supercell."}, {"member": "β-Si3N4", "HSE06": 8.3, "DD-r²SCAN": 8.6, "r²SCAN": 8.6}]}]}